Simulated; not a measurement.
{"title": "The binding of Al–N pairs in NiSi", "host": {"structure": "MnP type", "space_group": "Pnma (62)", "sites_in_the_supercell": 96, "its_shortest_side_Å": 11.1}, "method": "Plane-wave PAW DFT in VASP 6.6.1, at 0 K and with no zero-point energy, in one periodic supercell of the ideal crystal. The learned potential PET-MAD proposed starts, and r²SCAN relaxed them. PBEsol and RPBE are single points on those structures, scaled to each one's own volume, and might themselves prefer others. All three share r²SCAN's corrections for a denser k-mesh and for elastic images. Relaxations were at a fixed lattice, at 420 eV on a 3×3×3 Γ-centred mesh. The pairs' began shaken, and any symmetry that they nearly ended with was then made exact. The guests' values are from final single points at 500 eV, on a 4×4×4 shifted mesh, with Gaussian smearing of 0.2 eV extrapolated to none. The denser mesh is 6×6×6 shifted, with r²SCAN's density held, so VASP warns of its stress and forces, which aren't used. The ratios of the host's axes are r²SCAN's in our DFT code, another code. The potential relaxed 29 placings of the pair, and r²SCAN 4 of those: the nearest few, and the potential's lowest. So a lower form, or a bound one further apart, can have been missed. Sites are compared without the correction for images, in the limit where the host is rich in Si, and another composition can favour another site. No run with a guest had spin.", "definitions": "A binding energy is the total energy of the two lone guests' cells, less that of the pair's cell and the perfect one, so it's positive where they attract. It's corrected for each cell's elastic energy with its periodic images, by point dipoles in an anisotropic continuum, from r²SCAN's stresses and stiffness in all three methods. Each guest is on the site that r²SCAN found lowest for it alone, of those listed as tried, and may shift in a pair. Only the lowest place of each sort is given, and another, such as a second kind of void, can lie within 0.03 eV. The host lacks only the atoms that the guests replace. No further vacancy, antisite or third guest takes part, and nothing precipitates, though any of those may lie far lower. Spins are collinear, with no spin–orbit coupling. A relaxation volume is that by which the free crystal would swell, and a moment is that in the atom's own sphere. A guest's neighbours are the host's atoms up to 0.35 Å beyond its nearest. A lone guest's offset of under 0.1 Å from its site may only be left from a shaken start.", "lab_check": "Pairs in compounds haven't been checked against measurements.", "known_errors": "The cell's size is probably the largest error. Going from 108 to 256 atoms moved r²SCAN's binding energy of the closest pair by 0.004 eV (2%) for Al–Al in Cu and 0.005 (10%) for Cu–Cu in Al, but by 0.08 (48%) for Ti–O in Al, whose greatest fell by 0.06 (60%). So one of under about 0.1 eV may be the cell's, even where the methods agree. Relaxing at the coarser settings can leave 0.02 eV, which is 20% of a weak binding of 0.1 eV. In five cases, denser meshes moved r²SCAN's by up to 0.024 eV (at most 14% of a case's largest), and the other two methods', with the shared correction, by up to 0.04 (at most 42%). In two, a higher cutoff with harder datasets moved them by up to 0.008 eV (5%). Those tests moved a lone guest's relaxation volume by up to 1.3 Å³ (20%). A harder search with the same potential, from another seed, found no lower pair in 6 of 6 cases. All these tests were in Al or Cu, but for one of the self-consistent mesh in Mo. Halving the smearing moves a binding energy by 0.005 eV on average (5% of a weak one), and by up to 0.025. No second code has repeated these values.", "host's_volume_per_atom_Å³": {"r²SCAN": 11.9, "PBEsol": 11.84, "RPBE": 12.47}, "lone_guests_in_r²SCAN": {"Al": {"site": "in place of Si", "other_sites_tried_eV_above_it": {"in place of Ni": 1.66, "started between the sites, but a host atom then left its own site": 3.18}, "neighbours_Å": "3 Ni at 2.37, 2 Ni at 2.43, 1 Ni at 2.47, 2 Si at 2.68", "off_its_site_Å": 0.1, "Bader_charge": 1.91, "relaxation_volume_Å³": 1.5, "principal_elastic_dipoles_eV": [1.3, 1.5, 2.1]}, "N": {"site": "off-centre in a vacancy of Ni", "other_sites_tried_eV_above_it": {"off-centre in a vacancy of Si": 1.86, "between the sites": 0.76}, "neighbours_Å": "1 Si at 1.80, 2 Si at 1.82, 1 Ni at 1.93", "off_its_site_Å": 1.03, "Bader_charge": -2.19, "relaxation_volume_Å³": 3.0, "principal_elastic_dipoles_eV": [-0.8, -0.2, 9.9]}}, "pairs": [{"distance_Å": 1.89, "binding_energy_eV": {"r²SCAN": 0.335, "PBEsol": 0.276, "RPBE": 0.303}, "of_which_the_corrections_eV": {"for_images": 0.0, "to_the_densest_mesh": -0.003}, "r²SCAN": {"their_sites'_distance_Å": 2.31, "shared_neighbours": 1, "change_in_relaxation_volume_Å³": 0.0, "host's_largest_move_Å": 0.47, "Al": {"neighbours_Å": "1 Ni at 2.37, 1 Ni at 2.41, 1 Ni at 2.43, 1 Ni at 2.47, 1 Ni at 2.52, 1 Si at 2.72", "off_its_site_Å": 0.15, "Bader_charge": 2.04}, "N": {"neighbours_Å": "1 Si at 1.77, 1 Si at 1.78, 1 Ni at 1.93", "off_its_site_Å": 1.04, "Bader_charge": -2.18}}}, {"distance_Å": 1.9, "binding_energy_eV": {"r²SCAN": 0.412, "PBEsol": 0.375, "RPBE": 0.377}, "of_which_the_corrections_eV": {"for_images": 0.002, "to_the_densest_mesh": -0.005}, "r²SCAN": {"their_sites'_distance_Å": 2.26, "shared_neighbours": 1, "change_in_relaxation_volume_Å³": -0.2, "host's_largest_move_Å": 0.27, "Al": {"neighbours_Å": "2 Ni at 2.39, 2 Ni at 2.52, 1 Ni at 2.61", "off_its_site_Å": 0.39, "Bader_charge": 1.98}, "N": {"neighbours_Å": "2 Si at 1.79, 1 Ni at 1.94", "off_its_site_Å": 1.01, "Bader_charge": -2.17}}}, {"distance_Å": 4.05, "binding_energy_eV": {"r²SCAN": 0.1, "PBEsol": 0.087, "RPBE": 0.092}, "of_which_the_corrections_eV": {"for_images": 0.007, "to_the_densest_mesh": -0.006}, "r²SCAN": {"their_sites'_distance_Å": 3.48, "shared_neighbours": 1, "change_in_relaxation_volume_Å³": 0.3, "host's_largest_move_Å": 0.54, "Al": {"neighbours_Å": "1 Ni at 2.37, 2 Ni at 2.38, 2 Ni at 2.43, 1 Ni at 2.50, 2 Si at 2.69, 1 Si at 2.72", "off_its_site_Å": 0.12, "Bader_charge": 1.95}, "N": {"neighbours_Å": "1 Si at 1.80, 2 Si at 1.82, 1 Ni at 1.93", "off_its_site_Å": 1.03, "Bader_charge": -2.19}}}, {"distance_Å": 4.27, "binding_energy_eV": {"r²SCAN": 0.085, "PBEsol": 0.083, "RPBE": 0.077}, "of_which_the_corrections_eV": {"for_images": 0.006, "to_the_densest_mesh": -0.003}, "r²SCAN": {"their_sites'_distance_Å": 4.09, "shared_neighbours": 0, "change_in_relaxation_volume_Å³": -0.2, "host's_largest_move_Å": 0.5, "Al": {"neighbours_Å": "1 Ni at 2.37, 2 Ni at 2.38, 1 Ni at 2.43, 1 Ni at 2.44, 1 Ni at 2.45, 1 Si at 2.66", "off_its_site_Å": 0.09, "Bader_charge": 1.92}, "N": {"neighbours_Å": "1 Si at 1.80, 2 Si at 1.82, 1 Ni at 1.93", "off_its_site_Å": 1.03, "Bader_charge": -2.19}}}], "greatest_binding_energy_of_these_eV": {"r²SCAN": 0.412, "PBEsol": 0.375, "RPBE": 0.377}, "the_methods'_agreement": {"r²SCAN's_lowest_form_within_0.15_Å_of_the_closest": "attracts in r²SCAN, PBEsol and RPBE", "each_method's_lowest_form": "attracts in r²SCAN, PBEsol and RPBE", "methods_that_prefer_another_form_than_r²SCAN's_by_over_0.02_eV": "none"}, "pairing_constant": {"about": "The number of pairs over the product of the lone guests' numbers, all three counted per host atom, in a dilute solution at equilibrium. It's summed over the listed forms that bind, each by its number of orientations, and has no vibrational or magnetic entropy, so it's good only to an order of magnitude at best. It's less sure where a lone guest rattles on its site, as F does in Cu, whose 24 orientations could as well count as one. The guests may not move fast enough to reach it.", "log10_at_100_°C": {"r²SCAN": 5.9, "PBEsol": 5.4, "RPBE": 5.5}, "log10_at_400_°C": {"r²SCAN": 3.6, "PBEsol": 3.2, "RPBE": 3.3}}, "atoms_near_r²SCAN's_lowest_pair_Å": "Al 0.00 0.00 0.00; N 0.42 0.00 -1.86; Si 0.36 1.59 -2.66; Si 0.36 -1.59 -2.66; Ni -1.50 0.00 -2.14; Ni 1.29 1.84 0.80; Ni 1.29 -1.84 0.80; Ni -1.30 1.66 1.38; Ni -1.30 -1.66 1.38; Si 2.40 0.00 -3.75; Si -2.22 1.64 -0.78; Si -2.22 -1.64 -0.78; Si 2.16 0.00 1.90; Si 2.90 1.66 -0.80; Si 2.90 -1.66 -0.80; Si -0.37 -3.31 0.13; Si -0.37 3.31 0.13; Ni -1.34 1.67 -4.19; Ni -1.34 -1.67 -4.19; Si 0.37 1.69 2.92; Si 0.37 -1.69 2.92", "doubts": ["Some of these results are doubtful; see the notes after them."], "notes_on_the_results": {"doubts": ["Alone, N is in effect an interstitial bound to a vacancy, so part of a binding may be to the vacancy.", "r²SCAN's binding energy is still +0.09 eV in the farthest form, so further shells, and the guests' periodic images, may matter too."]}, "run_times": ["a reference's energy against its size, by r²SCAN in VASP, 3 runs (4 to 8 atoms): 200 to 847 s each on 32 vCPUs (AMD EPYC).", "a reference's energy against its size, by PBEsol in VASP (8 atoms): 581 s on 32 vCPUs (AMD EPYC).", "a reference's energy against its size, by RPBE in VASP (8 atoms): 678 s on 32 vCPUs (AMD EPYC).", "a relaxation by r²SCAN at the quick settings, in VASP, 22 runs (96 to 97 atoms): 1,809 to 19,510 s each on 32 vCPUs (AMD EPYC, Intel Xeon).", "the strained host, for its stiffness, by r²SCAN in VASP, 6 runs (8 atoms): 1,081 to 1,292 s each on 32 vCPUs (AMD EPYC).", "tests of the perfect cell for a distortion and a moment, by r²SCAN in VASP (96 atoms): 10,578 s on 32 vCPUs (AMD EPYC).", "a single point by r²SCAN at the final settings, and on a denser mesh with its density held, in VASP, 11 runs (96 to 97 atoms): 3,361 to 11,045 s each on 32 vCPUs (AMD EPYC, Intel Xeon).", "a search with the learned potential PET-MAD, 11 runs: 28 to 142 s each on 8 vCPUs (AMD EPYC, Intel Xeon).", "a single point by PBEsol at the final settings, in VASP, 7 runs (96 atoms): 637 to 2,305 s each on 32 vCPUs (AMD EPYC, Intel Xeon).", "a single point by RPBE at the final settings, in VASP, 7 runs (96 atoms): 925 to 3,248 s each on 32 vCPUs (AMD EPYC, Intel Xeon)."]}